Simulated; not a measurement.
{"material": "F-43m NiMnSb(111) on R3m InSe(0001)", "family": "metals on semiconductors and insulators", "design": {"substrate": "InSe R3m", "film": "NiMnSb", "fit": 1}, "method": "One abrupt interface between two stoichiometric slabs in vacuum, at 0 K, with the film strained to the substrate. Indices are on the axes of each space group's standard setting. Each crystal was relaxed beforehand in r²SCAN+rVV10 in VASP. The learned potential PET-MAD ranked its faces and endings, and with D3 chose the arrangement, and but for magnetic metals and some other magnets set the film's thinning and inner displacements and each slab's far face, which DFT holds as they are. r²SCAN+rVV10 in our DFT code (PAW, 480 eV, dipole correction) relaxed up to 6 Å on each side of the interface, and the same atoms of each slab alone, for up to three pairs of endings. The values are those of the pair with the highest work of separation less the cost of its two cuts, which is the potential's less what the bare slabs gain in DFT. Band edges are those of the unstrained bulk crystals in HSE06, plus any spin–orbit shift from r²SCAN in VASP, lined up by the atoms' potentials in each slab's middle, and followed to the interface along any field there.", "check_against_measurements": {"summary": "The barriers were compared with published measurements on 249 pairs, whatever face was measured and with a pair's two barriers related by its measured gap, and were 0.45 eV off for electrons and 0.53 for holes (root mean square), with the largest misses on wide gaps. Their differences between two substrates under one metal beat predicting none, though for electrons only narrowly without the gaps of over 5 eV, but those between two metals on one substrate didn't: they were 0.44 eV off against 0.38, though 70% of those measured at 0.2 eV or more had the right sign. The works were compared with those of 62 pairs, mostly from liquid drops on ceramics or glass and then raised by 28% (the median by which the solid metals' calculated surface energies exceed their liquids' measured surface tensions), and were 0.76 J/m² too high on average, most of all on nitrides, SiC and diamond, and their differences were worse than predicting none (1.04 against 0.54 J/m²). The dipole is unchecked. Where two metals' barriers were calculated to differ by 0.65 eV or more, the measured difference was typically a third of that, so a ranking of metals is the calculation's, and may not hold in real contacts. The 25 electron barriers that were calculated at 0.6 eV or less, with 1.5 eV or more for holes, were 0.5 eV too low on average. About a fifth of the library was added after this comparison: most of its magnets, ordered alloys and semimetals, every crystal of over 24 atoms, and those with Pr, Nd or a noble gas. Eleven electron barriers with those metals, seven of them Cr's, were then 0.77 eV off, or 0.43 without Cr on BN, which was 2.2 eV too low. Three more were stopped unfinished.", "properties": {"electron barrier": {"bar": "missed, with an error in a change of substrate of 0.63 eV, against a bar of 0.40 and 1.31 for predicting no change", "least_change_taken_as_resolved": "0.65 eV"}, "hole barrier": {"bar": "missed, with an error in a change of substrate of 0.80 eV, against a bar of 0.40 and 1.71 for predicting no change", "least_change_taken_as_resolved": "0.8 eV"}}, "failed": {"a barrier's change between two metals on one substrate": "an error of 0.44 eV, against a bar of 0.40 and 0.38 for predicting no change", "work of separation": "an error in a change of 1.04 J/m², against a bar of 0.45 and 0.54 for predicting no change"}}, "known_limit": "Against measurements of liquid metals on crystals with a gap, this method's works of separation did worse than predicting no change. They are those of ideal, clean faces, and can be many times the measured ones, above all on diamond, SiC and nitrides. Our DFT code often warns that a k-mesh, which is shifted off Γ, lacks the crystal's symmetry. For 107 bulk crystals with that warning, the HSE06 gaps were within 0.1 eV of VASP's. Its effect on the slabs is untested.", "warnings": ["r²SCAN often makes a magnetic metal's moments too large, as it may NiMnSb's.", "Nothing tests how far the two crystals would react in time, or whether this interface could be grown. Other faces, endings or oxygen contents can give very different values."], "caution": "Some of these results are doubtful; see the notes after them.", "substrate": {"formula": "InSe", "space_group": "R3m", "lattice_lengths_A": [4.022, 4.022, 25.297], "face": "(0001)", "cells_in_the_ending": 1, "outer_planes_before_relaxing": "Se, In at 1.3 Å", "on_the_relaxed_bare_face": "each element's outermost atom lies at a depth of 0.0 Å for Se and 1.3 Å for In", "hse06_gap_eV": 1.12, "r2scan_rvv10_gap_without_spin_orbit_coupling_eV": 0.8, "spin_orbit_coupling_included": true, "bare_ionisation_energy_eV": 5.68, "bare_electron_affinity_eV": 4.55}, "film": {"formula": "NiMnSb", "space_group": "F-43m", "lattice_lengths_A": [5.867, 5.867, 5.867], "face": "(111)", "cells_in_the_ending": 1, "outer_planes_before_relaxing": "Mn, Ni at 0.8 Å, Sb at 1.7 Å", "on_the_relaxed_bare_face": "each element's outermost atom lies at a depth of 0.0 Å for Mn, 0.9 Å for Ni and 1.8 Å for Sb", "note": "The lattice lengths are the unstrained crystal's, and the bare levels the strained film's.", "bare_work_function_eV": 4.13}, "fit": "1 cell of NiMnSb(111) on 1 of InSe(0001), with [10-1] along [1-210], in 14.0 Å² and 24 atoms; the film is strained by −3.0% and −3.0% in the plane and +3.4% along its normal", "values": {"electron_barrier_eV": 0.65, "hole_barrier_eV": 0.48, "work_of_separation_J_per_m2": 1.64, "shortest_distance_across_A": 2.37, "interface_dipole_eV": -1.07}, "standard_errors": {}, "definitions": {"electron_barrier_eV": "The substrate's conduction edge less the Fermi level.", "hole_barrier_eV": "The Fermi level less the substrate's valence edge.", "work_of_separation_J_per_m2": "The energy to part the interface into two relaxed slabs, with the film still strained.", "shortest_distance_across_A": "The shortest distance between an atom of the substrate and one of the film.", "interface_dipole_eV": "How far joining raises the film's levels against the substrate's, from where a common vacuum level puts them."}, "search": ["the learned potential PET-MAD, with D3's dispersion, relaxed 32 placings, and has a work of separation of 2.16 J/m² for this one", "InSe ends, before relaxing and in one cell of its face, in Se, In at 1.3 Å", "NiMnSb ends, before relaxing and in one cell of its face, in Mn, Ni at 0.8 Å, Sb at 1.7 Å", "the potential has no spin, and was given Ti in place of Mn", "in the search, magnetic NiMnSb kept its bulk's structure throughout"], "other_endings": [], "bonding": "shortest distance across 2.37 Å (Ni–Se, the film's atom first); contacts within 1.17 times their covalent radii and 0.7 Å of both atoms' shortest: Ni–Se 7.1 per nm² at 2.37 Å, Mn–Se 21.4 per nm² at 2.64–2.65 Å", "magnetism": ["bulk NiMnSb is ferromagnetic, with 3.9 µB on Mn and 4.0 µB for each formula unit, which came lowest from 9 collinear starts in VASP's r²SCAN before it was relaxed, by 77 meV for each magnetic atom; longer and non-collinear orders weren't tried, and the real crystal's may differ", "in our DFT code's spheres, which differ from VASP's, its magnetic atoms nearest the interface have 4.1 µB on Mn, against 3.9 µB on Mn at the bare face; inside the slab they have 3.8 µB on Mn", "with spins started as in the bulk, the joined cell has 16.1 µB, and its parts 15.7"], "moments_of_the_structures_atoms_bohr_magnetons": [0.0, 0.0, 0.0, -0.0, 0.0, 0.0, 0.0, -0.0, 0.01, 0.0, 0.0, 0.01, -0.1, 0.09, 3.73, -0.06, 0.25, 3.79, -0.05, 0.24, 3.76, -0.06, 0.11, 4.06], "structure": {"cell_A": [[4.022, 0.0, 0.0], [-2.011, 3.483, 0.0], [0.0, 0.0, 50.4]], "symbols": "Se In In Se Se In In Se Se In In Se Sb Ni Mn Sb Ni Mn Sb Ni Mn Sb Ni Mn", "substrate_atoms": 12, "positions_from_the_learned_potential_A": [[0.0, 0.01, 6.98], [0.0, 2.33, 8.25], [-0.0, 2.32, 11.05], [4.02, 0.0, 12.32], [-0.0, 2.32, 15.42], [2.01, 1.16, 16.69], [2.01, 1.16, 19.48], [0.0, 2.32, 20.75], [2.01, 1.16, 23.86], [0.0, 0.0, 25.17], [2.03, 1.17, 27.37], [0.01, 2.33, 29.73], [0.02, 0.01, 43.42], [0.02, 2.33, 42.55], [2.03, 1.17, 41.67], [0.02, 2.33, 39.92], [2.03, 1.17, 39.04], [0.02, 0.01, 38.17], [2.03, 1.17, 36.42], [0.02, 0.01, 35.54], [0.02, 2.33, 34.67], [0.02, 0.01, 32.92], [0.02, 2.33, 32.04], [2.03, 1.17, 31.17]], "relaxed_positions_A": [[0.0, 0.01, 6.98], [0.0, 2.33, 8.25], [0.0, 2.32, 11.05], [4.02, 0.0, 12.32], [0.0, 2.32, 15.42], [2.01, 1.16, 16.69], [2.01, 1.16, 19.48], [0.0, 2.32, 20.75], [2.01, 1.16, 23.86], [0.0, -0.0, 25.21], [2.0, 1.18, 27.48], [0.01, 2.33, 29.69], [0.01, 0.01, 43.4], [0.01, 2.33, 42.52], [2.03, 1.17, 41.64], [0.01, 2.33, 39.89], [2.03, 1.17, 39.02], [0.01, 0.01, 38.14], [2.03, 1.17, 36.39], [0.01, 0.01, 35.53], [0.01, 2.33, 34.62], [0.01, 0.01, 32.97], [0.01, 2.33, 32.06], [2.03, 1.17, 30.95]], "largest_force_eV_per_A": 0.041}, "notes_on_the_results": {"warnings": ["The joined cell has rearranged, moving an atom of Se in InSe by 2.4 Å, and another search could end elsewhere."]}, "run_times": ["structure search with the learned potential PET-MAD and D3 (24 atoms): 88 s on 16 vCPUs (AMD EPYC).", "r²SCAN+rVV10 potentials and edges of a bulk crystal in our DFT code (4 atoms): 8 s on 16 vCPUs (Intel Xeon).", "HSE06 band edges of a bulk crystal in our DFT code (4 atoms): 13 s on 16 vCPUs (AMD EPYC).", "r²SCAN+rVV10 relaxation of a slab in our DFT code, 3 runs (12 to 24 atoms): 14 to 428 s each on 16 vCPUs (AMD EPYC, Intel Xeon).", "r²SCAN+rVV10 single point of a slab in our DFT code, 3 runs (12 to 24 atoms): 30 to 234 s each on 16 vCPUs (Intel Xeon)."]}